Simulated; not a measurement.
{"formula": "GeSb4S7", "space_group": "P2_1/m", "property": "pair of antisites", "of": {"defect": "Ge and Sb on each other's sites", "charge": 0}, "method": {"name": "r²SCAN+rVV10 supercell, relaxed in a fixed cell", "program": "dft", "known_error": "It wasn't checked against measurement; in our tests larger cells changed it by up to 0.52 eV, and may change it by more where the two atoms aren't neighbours or leave their sites."}, "notes": ["Two nearby atoms of unlike elements, from among Ge and Sb, were exchanged in a supercell of 72 atoms that repeats every 11.3 Å, and all atoms were relaxed in the fixed cell.", "Only the neutral defect was calculated, though in a crystal with a gap a charged one may cost less.", "An element's sites are numbered in the order in which the structure lists them.", "The values leave out spin–orbit coupling.", "The remaining notes are on the crystal's structure and ground state.", "The gap in r²SCAN+rVV10 is typically 20 to 30% too narrow, by our tests."], "caution": "The crystal's structure or ground state is in some doubt; see the notes after the results.", "structure": {"cell": {"a": 11.343, "b": 3.814, "c": 13.97, "beta": 104.97}, "sites": [["Ge", "2e", 0.1377, 0.25, 0.2924], ["Sb", "2e", 0.4245, 0.25, 0.8759], ["Sb", "2e", 0.555, 0.25, 0.613], ["Sb", "2e", 0.8378, 0.25, 0.0272], ["Sb", "2e", 0.8479, 0.25, 0.4515], ["S", "2e", 0.0099, 0.25, 0.6088], ["S", "2e", 0.026, 0.25, 0.8923], ["S", "2e", 0.261, 0.25, 0.4617], ["S", "2e", 0.3926, 0.25, 0.0434], ["S", "2e", 0.5409, 0.25, 0.3172], ["S", "2e", 0.7386, 0.25, 0.7524], ["S", "2e", 0.7467, 0.25, 0.1744]], "relaxed_in": "r²SCAN+rVV10", "starting_structure": "a guess, made by putting other elements into another crystal's structure, and relaxing or resizing it with learned potentials"}, "values": {"energy_to_exchange_two_nearby_atoms_eV": -0.07}, "ground_state": {"method": "r²SCAN+rVV10", "program": "dft", "energy_above_hull_meV_per_atom": 25, "magnetic_order": "none"}, "notes_on_the_results": {"notes": ["The cheapest pair is Ge–Sb2 (3.89 Å), whose exchange takes −0.07 eV. Since that is below zero, the crystal is lower with some atoms exchanged than in this order.", "The mean distance to the atoms that were nearest to each site goes from 2.50 to 2.56 Å with Sb on Ge's site (3 S, which end at 2.48 to 2.63 Å) and from 2.50 to 2.43 Å with Ge on Sb2's site (3 S).", "The crystal's gap in r²SCAN+rVV10 is 1.24 eV, and the swap leaves no level deep in it, and no free electrons or holes.", "A learned potential (PET-OMat) gave DFT its first guesses, and found no other low minimum by pushing the atoms around this pair, leaving aside any in which it goes back. Also relaxed: Ge–Sb4 (4.42 Å), 0.14 eV higher; Ge–Sb4 (4.02 Å), 0.15 eV higher; Ge–Sb1 (6.31 Å), 0.45 eV higher; another Ge–Sb1 (6.31 Å), 0.45 eV higher; Ge–Sb3 (4.34 Å), 0.46 eV higher; Ge–Sb3 (4.93 Å), 0.47 eV higher.", "The remaining notes are on the crystal's structure and ground state.", "Learned potentials relaxed some other structures of this formula and put them higher, and DFT didn't calculate them, so one may still be lower."]}, "run_times": {"this_property": ["The learned potential PET-OMat, relaxations of a supercell with an antisite pair (72 atoms, 7 defect positions): 39 s on 16 vCPUs (AMD EPYC).", "r²SCAN+rVV10 relaxation in a fixed cell, 7 runs (72 atoms, 4 k-points): from 17 s (5 steps) to 56 s (6 steps) on 16 vCPUs, summing to 5.1 min.", "r²SCAN+rVV10 single point, 16 runs: from 8 s (24 atoms, 36 k-points) to 68 s (72 atoms, 12 k-points) on 16 vCPUs, summing to 12 min.", "r²SCAN+rVV10 single point (24 atoms, 12 k-points): 22 s on 4 vCPUs (Intel Xeon).", "Together these used 4.7 vCPU-hours.", "Its runs, timed or not, include those on the perfect crystal."]}}